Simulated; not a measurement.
{"material": "Fm-3m YP(100) on C2/c Ba₂ZnO₃(001)", "family": "metals on semiconductors and insulators", "design": {"substrate": "Ba2ZnO3", "film": "YP", "fit": 1}, "method": "One abrupt interface between two stoichiometric slabs in vacuum, at 0 K, with the film strained to the substrate. Indices are on the axes of each space group's standard setting. Each crystal was relaxed beforehand in r²SCAN+rVV10 in VASP. The learned potential PET-MAD ranked its faces and endings, and with D3 chose the arrangement, and but for magnetic metals and some other magnets set the film's thinning and inner displacements and each slab's far face, which DFT holds as they are. r²SCAN+rVV10 in our DFT code (PAW, 480 eV, dipole correction) relaxed up to 6 Å on each side of the interface, and the same atoms of each slab alone, for up to three pairs of endings. The values are those of the pair with the highest work of separation less the cost of its two cuts, which is the potential's less what the bare slabs gain in DFT. Band edges are those of the unstrained bulk crystals in HSE06, plus any spin–orbit shift from r²SCAN in VASP, lined up by the atoms' potentials in each slab's middle, and followed to the interface along any field there.", "check_against_measurements": {"summary": "The barriers were compared with published measurements on 249 pairs, whatever face was measured and with a pair's two barriers related by its measured gap, and were 0.45 eV off for electrons and 0.53 for holes (root mean square), with the largest misses on wide gaps. Their differences between two substrates under one metal beat predicting none, though for electrons only narrowly without the gaps of over 5 eV, but those between two metals on one substrate didn't: they were 0.44 eV off against 0.38, though 70% of those measured at 0.2 eV or more had the right sign. The works were compared with those of 62 pairs, mostly from liquid drops on ceramics or glass and then raised by 28% (the median by which the solid metals' calculated surface energies exceed their liquids' measured surface tensions), and were 0.76 J/m² too high on average, most of all on nitrides, SiC and diamond, and their differences were worse than predicting none (1.04 against 0.54 J/m²). The dipole is unchecked. Where two metals' barriers were calculated to differ by 0.65 eV or more, the measured difference was typically a third of that, so a ranking of metals is the calculation's, and may not hold in real contacts. The 25 electron barriers that were calculated at 0.6 eV or less, with 1.5 eV or more for holes, were 0.5 eV too low on average. About a fifth of the library was added after this comparison: most of its magnets, ordered alloys and semimetals, every crystal of over 24 atoms, and those with Pr, Nd or a noble gas. Eleven electron barriers with those metals, seven of them Cr's, were then 0.77 eV off, or 0.43 without Cr on BN, which was 2.2 eV too low. Three more were stopped unfinished.", "properties": {"electron barrier": {"bar": "missed, with an error in a change of substrate of 0.63 eV, against a bar of 0.40 and 1.31 for predicting no change", "least_change_taken_as_resolved": "0.65 eV"}, "hole barrier": {"bar": "missed, with an error in a change of substrate of 0.80 eV, against a bar of 0.40 and 1.71 for predicting no change", "least_change_taken_as_resolved": "0.8 eV"}}, "failed": {"a barrier's change between two metals on one substrate": "an error of 0.44 eV, against a bar of 0.40 and 0.38 for predicting no change", "work of separation": "an error in a change of 1.04 J/m², against a bar of 0.45 and 0.54 for predicting no change"}}, "known_limit": "Against measurements of liquid metals on crystals with a gap, this method's works of separation did worse than predicting no change. They are those of ideal, clean faces, and can be many times the measured ones, above all on diamond, SiC and nitrides. Our DFT code often warns that a k-mesh, which is shifted off Γ, lacks the crystal's symmetry. For 107 bulk crystals with that warning, the HSE06 gaps were within 0.1 eV of VASP's. Its effect on the slabs is untested.", "warnings": ["Nothing tests how far the two crystals would react in time, or whether this interface could be grown. Other faces, endings or oxygen contents can give very different values."], "caution": "Some of these results are doubtful; see the notes after them.", "substrate": {"formula": "Ba2ZnO3", "space_group": "C2/c", "lattice_lengths_A": [5.803, 11.328, 12.557], "face": "(001)", "cells_in_the_ending": 1, "outer_planes_before_relaxing": "O, Ba at 0.5 Å, BaO at 1.4 Å, Zn at 1.6 Å", "on_the_relaxed_bare_face": "each element's outermost atom lies at a depth of 0.0 Å for O, 0.3 Å for Ba and 1.3 Å for Zn", "hse06_gap_eV": 4.47, "r2scan_rvv10_gap_without_spin_orbit_coupling_eV": 3.44, "spin_orbit_coupling_included": true, "bare_ionisation_energy_eV": 5.2, "bare_electron_affinity_eV": 0.73}, "film": {"formula": "YP", "space_group": "Fm-3m", "lattice_lengths_A": [5.67, 5.67, 5.67], "face": "(100)", "cells_in_the_ending": 1, "outer_planes_before_relaxing": "YP, YP at 2.8 Å", "on_the_relaxed_bare_face": "each element's outermost atom lies at a depth of 0.0 Å for P and 0.1 Å for Y", "note": "The lattice lengths are the unstrained crystal's, and the bare levels the strained film's.", "bare_work_function_eV": 4.07}, "fit": "4 cells of YP(100) on 2 of Ba₂ZnO₃(001), with [001] along [100], in 65.7 Å² and 112 atoms; the film is strained by +2.4% and −0.1% in the plane and +0.0% along its normal", "values": {"electron_barrier_eV": 1.78, "hole_barrier_eV": 2.69, "work_of_separation_J_per_m2": 0.93, "shortest_distance_across_A": 2.19, "interface_dipole_eV": 1.56}, "standard_errors": {}, "definitions": {"electron_barrier_eV": "The substrate's conduction edge less the Fermi level.", "hole_barrier_eV": "The Fermi level less the substrate's valence edge.", "work_of_separation_J_per_m2": "The energy to part the interface into two relaxed slabs, with the film still strained.", "shortest_distance_across_A": "The shortest distance between an atom of the substrate and one of the film.", "interface_dipole_eV": "How far joining raises the film's levels against the substrate's, from where a common vacuum level puts them."}, "search": ["the learned potential PET-MAD, with D3's dispersion, relaxed 32 placings, and has a work of separation of 0.95 J/m² for this one", "Ba₂ZnO₃ ends, before relaxing and in one cell of its face, in O, Ba at 0.5 Å, BaO at 1.4 Å, Zn at 1.6 Å", "YP ends, before relaxing and in one cell of its face, in YP, YP at 2.8 Å"], "other_endings": [], "bonding": "shortest distance across 2.19 Å (Y–O, the film's atom first); contacts within 1.17 times their covalent radii and 0.7 Å of both atoms' shortest: Y–O 3.0 per nm² at 2.19–2.25 Å, P–Ba 6.1 per nm² at 3.18–3.75 Å, Y–Ba 3.0 per nm² at 4.21–4.26 Å", "structure": {"cell_A": [[5.803, 0.0, 0.0], [0.0, 11.328, 0.0], [0.0, 0.0, 44.8]], "symbols": "O Ba O Ba Zn O O Zn Ba O Ba O O Ba O Ba Zn O O Zn Ba O Ba O O Ba O Ba Zn O O Zn Ba O Ba O O Ba O Ba Zn O O Zn Ba O Ba O O Ba O Ba Zn O O Zn Ba O Ba O O Ba O Ba Zn O O Zn Ba O Ba O Y P Y P Y P Y P Y P Y P Y P Y P Y P Y P Y P Y P Y P Y P Y P Y P Y P Y P Y P Y P", "substrate_atoms": 72, "positions_from_the_learned_potential_A": [[0.7, 4.36, 6.71], [3.18, 4.28, 7.03], [2.92, 1.95, 7.88], [0.33, 2.32, 8.09], [3.25, 0.02, 8.05], [4.91, 11.28, 9.17], [4.86, 4.57, 9.21], [0.7, 11.31, 10.29], [3.59, 2.31, 10.48], [0.96, 1.92, 10.69], [0.69, 4.48, 11.4], [3.44, 4.55, 11.93], [3.75, 1.12, 12.8], [0.7, 1.18, 13.31], [0.4, 3.73, 14.03], [3.6, 3.34, 14.28], [0.69, 5.64, 14.41], [2.33, 5.63, 15.5], [2.33, 1.08, 15.5], [3.97, 5.64, 16.58], [1.06, 3.34, 16.72], [4.26, 3.73, 16.97], [3.96, 1.18, 17.69], [0.92, 1.12, 18.2], [1.23, 4.55, 19.06], [3.86, 4.45, 19.57], [3.76, 1.89, 20.41], [0.92, 2.29, 20.49], [4.05, 11.3, 20.7], [5.69, 11.19, 21.85], [5.4, 4.61, 21.73], [1.6, 0.07, 22.9], [4.07, 2.28, 23.09], [1.59, 2.02, 23.0], [1.11, 4.36, 23.77], [3.61, 4.5, 24.38], [3.61, 10.02, 6.71], [0.28, 9.94, 7.03], [0.01, 7.61, 7.88], [3.23, 7.99, 8.09], [0.35, 5.69, 8.05], [2.01, 5.61, 9.17], [1.96, 10.24, 9.21], [3.6, 5.65, 10.29], [0.68, 7.97, 10.48], [3.86, 7.58, 10.69], [3.59, 10.14, 11.4], [0.54, 10.21, 11.93], [0.85, 6.78, 12.8], [3.6, 6.84, 13.31], [3.3, 9.39, 14.03], [0.7, 9.0, 14.28], [3.59, 11.31, 14.41], [5.23, 11.3, 15.5], [5.23, 6.74, 15.5], [1.07, 11.31, 16.58], [3.96, 9.0, 16.72], [1.36, 9.39, 16.97], [1.06, 6.84, 17.69], [3.82, 6.78, 18.2], [4.13, 10.21, 19.06], [1.16, 10.12, 19.57], [0.82, 7.61, 20.28], [4.06, 7.96, 20.48], [0.97, 5.69, 20.68], [2.53, 5.78, 21.86], [2.78, 10.2, 21.74], [4.16, 5.72, 22.95], [1.62, 8.0, 22.98], [4.89, 7.5, 23.14], [4.59, 9.89, 23.77], [2.14, 10.33, 24.45], [5.76, 1.81, 37.97], [2.86, 1.81, 38.09], [2.86, 1.81, 35.25], [5.76, 1.81, 35.22], [5.76, 1.81, 32.41], [2.86, 1.81, 32.41], [2.88, 1.82, 29.54], [5.78, 1.81, 29.63], [0.0, 1.8, 26.96], [2.93, 1.83, 26.67], [5.76, 7.48, 37.97], [2.86, 7.48, 38.09], [2.86, 7.48, 35.25], [5.76, 7.48, 35.22], [5.76, 7.48, 32.41], [2.86, 7.48, 32.41], [2.84, 7.48, 29.52], [5.74, 7.48, 29.6], [5.72, 7.46, 26.9], [2.8, 7.48, 26.6], [2.86, 4.65, 37.97], [5.76, 4.65, 38.09], [5.76, 4.64, 35.25], [2.86, 4.65, 35.22], [2.86, 4.64, 32.41], [5.76, 4.64, 32.41], [0.01, 4.65, 29.59], [2.93, 4.65, 29.57], [3.21, 4.63, 26.55], [0.19, 4.63, 26.83], [2.86, 10.31, 37.97], [5.76, 10.31, 38.09], [5.76, 10.31, 35.25], [2.86, 10.31, 35.22], [2.86, 10.31, 32.41], [5.76, 10.31, 32.41], [5.71, 10.3, 29.6], [2.79, 10.31, 29.58], [2.53, 10.33, 26.58], [5.53, 10.31, 26.83]], "relaxed_positions_A": [[0.7, 4.36, 6.71], [3.18, 4.28, 7.03], [2.92, 1.95, 7.88], [0.33, 2.32, 8.09], [3.25, 0.02, 8.05], [4.91, 11.28, 9.17], [4.86, 4.57, 9.21], [0.7, 11.31, 10.29], [3.59, 2.31, 10.48], [0.96, 1.92, 10.69], [0.69, 4.48, 11.4], [3.44, 4.55, 11.93], [3.75, 1.12, 12.8], [0.7, 1.18, 13.31], [0.4, 3.73, 14.03], [3.6, 3.34, 14.28], [0.69, 5.64, 14.41], [2.33, 5.63, 15.5], [2.33, 1.08, 15.5], [3.97, 5.64, 16.58], [1.06, 3.34, 16.72], [4.26, 3.73, 16.97], [3.96, 1.18, 17.69], [0.92, 1.12, 18.2], [1.23, 4.55, 19.06], [3.86, 4.46, 19.59], [3.76, 1.9, 20.38], [0.91, 2.3, 20.51], [4.05, 11.32, 20.7], [5.71, 11.19, 21.83], [5.41, 4.63, 21.72], [1.6, 0.07, 22.9], [4.06, 2.29, 23.14], [1.59, 2.02, 22.99], [1.11, 4.39, 23.77], [3.6, 4.5, 24.37], [3.61, 10.02, 6.71], [0.28, 9.94, 7.03], [0.01, 7.61, 7.88], [3.23, 7.99, 8.09], [0.35, 5.69, 8.05], [2.01, 5.61, 9.17], [1.96, 10.24, 9.21], [3.6, 5.65, 10.29], [0.68, 7.97, 10.48], [3.86, 7.58, 10.69], [3.59, 10.14, 11.4], [0.54, 10.21, 11.93], [0.85, 6.78, 12.8], [3.6, 6.84, 13.31], [3.3, 9.39, 14.03], [0.7, 9.0, 14.28], [3.59, 11.31, 14.41], [5.23, 11.3, 15.5], [5.23, 6.74, 15.5], [1.07, 11.31, 16.58], [3.96, 9.0, 16.72], [1.36, 9.39, 16.97], [1.06, 6.84, 17.69], [3.82, 6.78, 18.2], [4.13, 10.21, 19.06], [1.16, 10.14, 19.58], [0.82, 7.62, 20.25], [4.06, 7.96, 20.5], [0.97, 5.71, 20.68], [2.55, 5.82, 21.84], [2.79, 10.2, 21.73], [4.17, 5.73, 22.96], [1.64, 8.02, 23.02], [4.92, 7.5, 23.14], [4.6, 9.91, 23.77], [2.15, 10.32, 24.44], [5.76, 1.8, 37.95], [2.86, 1.81, 38.07], [2.86, 1.8, 35.24], [5.76, 1.81, 35.21], [5.76, 1.8, 32.4], [2.86, 1.8, 32.4], [2.88, 1.81, 29.55], [5.78, 1.8, 29.6], [-0.0, 1.79, 26.94], [2.93, 1.82, 26.64], [5.76, 7.47, 37.95], [2.86, 7.47, 38.07], [2.86, 7.47, 35.24], [5.76, 7.47, 35.21], [5.76, 7.47, 32.4], [2.86, 7.47, 32.4], [2.84, 7.47, 29.53], [5.74, 7.46, 29.57], [5.71, 7.45, 26.87], [2.79, 7.47, 26.55], [2.86, 4.64, 37.95], [5.76, 4.64, 38.07], [5.76, 4.64, 35.24], [2.86, 4.64, 35.21], [2.86, 4.64, 32.4], [5.76, 4.64, 32.4], [0.0, 4.64, 29.59], [2.92, 4.64, 29.56], [3.18, 4.63, 26.58], [0.17, 4.62, 26.79], [2.86, 10.3, 37.95], [5.76, 10.3, 38.07], [5.76, 10.3, 35.24], [2.86, 10.3, 35.21], [2.86, 10.3, 32.4], [5.76, 10.3, 32.4], [5.71, 10.29, 29.59], [2.79, 10.3, 29.57], [2.54, 10.32, 26.59], [5.54, 10.3, 26.79]], "largest_force_eV_per_A": 0.026}, "notes_on_the_results": {"warnings": ["YP has few states at its Fermi level, which its faces, strain or doping can therefore move, and it's calculated without spin–orbit coupling."]}, "run_times": ["structure search with the learned potential PET-MAD and D3 (112 atoms): 131 s on 16 vCPUs (AMD EPYC).", "r²SCAN+rVV10 potentials and edges of a bulk crystal in our DFT code (24 atoms): 14 s on 16 vCPUs (AMD EPYC).", "HSE06 band edges of a bulk crystal in our DFT code (24 atoms): 9 s on 60 vCPUs (AMD EPYC).", "r²SCAN+rVV10 relaxation of a slab in our DFT code, 3 runs (40 to 112 atoms): 28 to 526 s each on 16 vCPUs (Intel Xeon).", "r²SCAN+rVV10 single point of a slab in our DFT code (112 atoms): 367 s on 60 vCPUs (Intel Xeon).", "r²SCAN+rVV10 single point of a slab in our DFT code, 2 runs (40 to 72 atoms): 90 to 351 s each on 16 vCPUs (Intel Xeon)."]}